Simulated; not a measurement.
{"formula": "La7SnCl12", "space_group": "R-3", "property": "orbital make-up of the electronic states", "method": {"name": "r²SCAN+rVV10, with Löwdin's projections of the states", "program": "our DFT code", "known_error": "In our tests on 61 crystals, our DFT code and VASP agreed within 0.05 eV on a centre and 1 point on a share nine times in ten, but another choice of orbitals often changes a share by 10 to 60% of itself, and typically moves a centre by 0.1 eV, or by 0.3 for an early metal's d and 0.7 for a metal's p."}, "notes": ["Our DFT code projects the states on free atoms' orbitals, made orthogonal by Löwdin's method, and our own script averages over energy, so counts and shares are approximate.", "A shell's centre is the mean energy of the middle 80% of its filled states, over all its element's atoms, and its marks are the means around their 10% and 90% points. Its count includes its share of the bonds, so a formally empty shell has one too.", "Energies are from the Fermi level, and states are counted down to −12 eV, or −17 for La 5d, Sn 5s, Sn 5p and Cl 3p. A shell may have gaps between its marks, so its centre is a mean and needn't be a level. Weight in a distant band can pull a mark far out, and the centre too.", "Densities of states are of both spins, and are converged to about 5%, except beside narrow peaks and in dips. Those at the Fermi level are averaged over about 0.1 eV, so beside a steep edge they take in its tail.", "The rest of the states lies in shells that aren't named, such as most elements' outer s, or in no orbital, as between the atoms. Most metals' empty p shells aren't projected on, so their neighbours' counts and shares take in part of that weight.", "The d shell of La is wide enough to take in part of the neighbours' states, so its weight in the filled states and at the Fermi level can be too high.", "The f shell of La is empty in the free atom, so its count is mixed in from other states, and its weight in the filled states and at the Fermi level depends much on the projection.", "These states are calculated without spin–orbit coupling, which would split Sn 5p."], "caution": "The crystal's structure or ground state is in some doubt; see the notes after the results.", "values": {"filled_shells": {"La 5d": {"electrons_per_atom": 1.7, "centre_eV": -3.58, "lower_mark_eV": -7.0, "upper_mark_eV": -0.4}, "La 4f": {"electrons_per_atom": 0.2, "centre_eV": -3.22, "lower_mark_eV": -6.4, "upper_mark_eV": -0.3}, "Sn 5s": {"electrons_per_atom": 1.3, "centre_eV": -7.48, "lower_mark_eV": -7.7, "upper_mark_eV": -6.3}, "Sn 5p": {"electrons_per_atom": 3.0, "centre_eV": -1.97, "lower_mark_eV": -2.5, "upper_mark_eV": -1.8}, "Cl 3p": {"electrons_per_atom": 5.4, "centre_eV": -6.06, "lower_mark_eV": -6.9, "upper_mark_eV": -5.2}}, "states_at_the_fermi_level_per_eV_per_atom": 0.092, "mean_states_per_eV_per_atom_in_ranges_from_the_fermi_level": {"−1.5 to 0 eV": 0.17, "−0.3 to 0 eV": 0.1, "0 to 0.3 eV": 0.31, "0 to 1.5 eV": 3.17}, "shares_at_the_fermi_level_percent": {"La 5d": 67, "La 4f": 18, "Cl 3p": 4, "Sn 5p": 3, "the rest": 8}, "states_at_the_fermi_level_per_eV_per_atom_of_its_element": {"La 5d": 0.18, "La 4f": 0.049, "Sn 5s": 0.002, "Sn 5p": 0.052, "Cl 3p": 0.006}}, "structure": {"cell": {"a": 16.224, "c": 7.805}, "sites": [["La", "3a", 0, 0, 0], ["La", "18f", 0.0491, 0.1831, 0.266], ["Sn", "3b", 0, 0, 0.5], ["Cl", "18f", 0.051, 0.5995, 0.1548], ["Cl", "18f", 0.0528, 0.1957, 0.8786]], "relaxed_in": "r²SCAN+rVV10", "starting_structure": "a guess, made by putting other elements into a known structure and scaling its cell"}, "ground_state": {"method": "r²SCAN+rVV10", "program": "our DFT code", "energy_above_hull_meV_per_atom": 87, "magnetic_order": "none", "kind_of_order_is_decided_in_this_method": false}, "notes_on_the_results": {"notes": ["Within 1.5 eV of the Fermi level the density of states, per eV and atom and averaged over about 0.1 eV, is highest (10.21) at +1.10 eV. It stays above half of that from +0.88 to +1.28 eV. Unaveraged, it is under 0.002, as in a gap or a very light band, from about −1.67 to −0.52 eV.", "The remaining notes are on the crystal's structure and ground state.", "The crystal's relaxation moved far from the starting structure.", "A rougher run with a net moment of 2 μB held in the primitive cell lay 8.8 meV per atom lower, so a state with moments probably lies lower."]}, "run_times": {"this_property": ["Our DFT code, r²SCAN+rVV10 single point with density of states (20 atoms, 5×5×5 k-mesh, 10×10×10 k-mesh for the density of states): 3.8 min on 16 vCPUs (Intel Xeon)."]}}